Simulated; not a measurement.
{"reaction": "TaF5 + TiCl4 → TaClF4 + TiCl3F", "what": "Exchange of ligands in the gas: F on Ta changes places with Cl on the Ti of TiCl4.", "about": "One reaction of two uncharged molecules in the gas. The first is a precursor for atomic layer or chemical vapour deposition, a fragment of one or the product of its earlier exchanges, and the other a co-reactant, etchant, by-product or radical that it may meet. Such reactions run where doses overlap, and are only analogues of those on a surface. The reaction was listed by rule, so the same pair may react faster in another way, and its molecules may never have been made. Each is taken as a monomer, though some, such as BH3 and many of Al's, dimerise. Formulas show which atoms are joined, and no multiple bonds.", "method": {"program": "PySCF 2.15.1, in Gaussian basis sets with density fitting. Elements beyond Kr have scalar-relativistic core potentials, and lighter ones no relativity.", "search": "The learned potential OrbMol-v2 searched each molecule's shapes, conformers and spins. It sought the path from random guesses with the bonds half made, and by drawing the free molecules together, and followed each saddle down on both sides. Isomers of one complex are taken to interconvert freely.", "structures": "The lowest few forms of each molecule and the lowest path's saddles were relaxed in ωB97X-D3(BJ), in def2-TZVP with def2-SVP on C and H. So were that path's intermediates, and the reactants' complex and the deepest one where the potential binds them by over 34 kJ/mol, in one whole spin. That functional also gave the harmonic vibrations (by finite differences), the dipoles, the Mayer bond orders and the Hirshfeld charges, whose free atoms are spherical, spin-restricted Hartree–Fock ones.", "energies": "Single points on those structures in def2-TZVPD, with no counterpoise correction. ωB97M-V is the main method, and each molecule has the spin that is lowest in it. Open shells are unrestricted, and so is a singlet saddle, pair's complex or molecule with a partly filled d shell, where ωB97X-D3(BJ) finds that lower. Those states were tested for stability only in that functional, from which the others start. The d⁰ molecules of Cr, Ru and Os were tested too, unless a doubt says otherwise, but are taken as open shells only where all four functionals prefer that by 8 kJ/mol or more, since exact exchange favours it. Other singlet molecules are restricted and untested. r²SCAN has no exact exchange, and usually puts barriers too low. Spin–orbit coupling is left out, but for the levels of free O, OH and halogen atoms, which are from separate first-order PBE0 runs in our DFT code.", "CCSD(T)": "On restricted Hartree–Fock orbitals with a frozen core, in def2-TZVPP, plus MP2's change on going to def2-QZVPP. It isn't extrapolated to a complete basis. Transition metals' outer s and p shells, and the d shells of Ga to Br and In to I, are correlated in these valence bases with no counterpoise correction, which overbinds their saddles and complexes (by up to 26 kJ/mol, or 39%, in a few tests in MP2).", "thermal_terms": "Ideal gases at 1 bar, of rigid rotors with unscaled harmonic vibrations, each in one conformer. The entropy of modes under about 100 cm⁻¹ is damped by Grimme's formula. All the methods share these terms.", "rates": "Transition-state theory from the free reactants over each saddle, with Eckart's tunnelling. That is in series with their meeting, as hard spheres 5 Å across, and with the products' parting, by detailed balance with such a meeting (or for a single product, with its falling apart at kT/h). They're forward rates, in the limit of high pressure, with any complex in a steady state. An error of 10 kJ/mol changes one eightfold at 300 °C. The shared entropies' error can be tenfold too, and isn't in the spread."}, "known_errors": ["Against measurements on small molecules, ωB97M-V missed three of our five marks. Its reaction enthalpies are off by 7 kJ/mol on average (8%) in 27 cases with no transition metal, which passed, and by 20 (24%) in 14 with one, which missed. Its 16 rates of abstraction are off threefold on average, which passed. Its 12 other rates are off twentyfold, and their changes between like cases by 106%, which missed. The worst are its only two of transition metals: Ti(NMe2)4 with NH3 is ten million times too slow, for no known reason, and Fe(CO)4 with H2, which changes spin, 20,000 times too fast. Its 20 activation energies are off by 7 kJ/mol (42%), which missed. In that order CCSD(T), which lacks that Ti case, is off by 6%, 16%, elevenfold, eightfold and 21%. Four more cases have no calculated rate. Nearly all the rates are of silanes and germanes, and none is of Mo, W, Ru, Rh or Ir, nor of an exchange between centres, a silylation, an addition to an oxo or a transfer of O.", "In 47 random cases with a rate, most of them small, a separate search from other random starts gave one over ten times higher in 1 (2%), by 300,000 times, and over ten times lower in 2.", "DFT refines only the potential's lowest saddle for a stage, unless that fails. "], "molecules": {"TaF5": {"spin": "singlet", "reacting_bonds": ["Ta–F 1.85 Å, order 1.07"], "charges_e": ["Ta +1.04"], "dipole_D": 0.01, "symmetry_number": 6}, "TiCl4": {"spin": "singlet", "reacting_bonds": ["Ti–Cl 2.16 Å, order 1.20"], "dipole_D": 0.0, "symmetry_number": 12}, "TaClF4": {"spin": "singlet", "reacting_bonds": ["Ta–Cl 2.27 Å, order 1.19"], "charges_e": ["Ta +0.93"], "dipole_D": 0.63, "symmetry_number": 2}, "TiCl3F": {"spin": "singlet", "reacting_bonds": ["Ti–F 1.73 Å, order 1.03"], "dipole_D": 0.19, "symmetry_number": 3}}, "reaction_enthalpy_at_298_K_kJ_mol": {"ωB97M-V": 4.7, "PW6B95-D3(BJ)": 7.1, "PBE0-D3(BJ)": 6.1, "r²SCAN-D4": 5.6, "CCSD(T)": 15.7, "range": "11.0 kJ/mol, of values near zero", "signs": "agree"}, "of_which_zero_point_kJ_mol": 0.2, "reaction_entropy_at_298_K_J_mol_K": 19.9, "ωB97M-V_reaction_free_energy_at_1_bar_kJ_mol": {"100 °C": -2.8, "200 °C": -4.9, "300 °C": -7.0, "400 °C": -9.1}, "paths": [{"whole_spin": "singlet", "tries": 64, "path": "The lowest found. A lower one may exist.", "stages": [{"no_barrier": "On the potential the free reactants can fall together into an intermediate with both the old and the new bonds with no barrier. ωB97X-D3(BJ) single points at 21 places on that approach, from +0 to -72 kJ/mol over those molecules in their lowest spins, show none over 4 kJ/mol, though one between two of them wouldn't show, and that functional and basis tend to bind more than ωB97M-V does."}, {"no_barrier": "On the potential the free products can fall together into an intermediate with both the old and the new bonds with no barrier. ωB97X-D3(BJ) single points at 22 places on that approach, from +0 to -69 kJ/mol over those molecules in their lowest spins, show none over 4 kJ/mol, though one between two of them wouldn't show, and that functional and basis tend to bind more than ωB97M-V does."}], "lowest_complexes_found": [{"what": "an intermediate with both the old and the new bonds", "enthalpy_over_the_free_reactants_at_298_K_kJ_mol": {"ωB97M-V": -53.0, "PW6B95-D3(BJ)": -56.2, "PBE0-D3(BJ)": -39.9, "r²SCAN-D4": -47.7, "range": "16.3 kJ/mol, 33% of their mean size", "signs": "agree"}, "entropy_at_298_K_J_mol_K": -167.5, "parting": ["Ta–F 2.00 Å, order 0.61", "Ti–Cl 2.62 Å, order 0.46"], "forming": ["Ta–Cl 2.43 Å, order 0.72", "Ti–F 2.13 Å, order 0.32"], "other_bonds_between_the_two": ["F–Ti 2.13 Å, order 0.32"], "charge_on_the_first_reactants_atoms_e": 0.01}]}], "rates": {"no_saddle": "The methods enter only by the reaction's free energy, so their agreement says nothing of the rate's error.", "°C": [100, 200, 300, 400], "log10_rate_constant_cm3_per_molecule_and_s": {"ωB97M-V": [-9.8, -9.7, -9.7, -9.6], "PW6B95-D3(BJ)": [-10.0, -9.8, -9.7, -9.7], "PBE0-D3(BJ)": [-9.9, -9.8, -9.7, -9.7], "r²SCAN-D4": [-9.9, -9.8, -9.7, -9.6], "CCSD(T)": [-10.9, -10.4, -10.1, -9.9], "range": [1.1, 0.7, 0.4, 0.3]}, "ωB97M-V_log10_chance_per_collision": [-0.1, -0.1, -0.1, -0.1], "ωB97M-V_limited_at_300_°C_by": "the reactants' meeting, so this is only a ceiling, and the need to line up can make the real rate far lower"}, "run_times": ["search over shapes, conformers and spins, with the learned potential OrbMol-v2, 4 runs (5 to 6 atoms): 16 to 25 s each on 4 vCPUs (AMD EPYC, Intel Xeon).", "ωB97X-D3(BJ) relaxations and vibrations, and single points in four functionals, in PySCF, 4 runs (5 to 6 atoms): 141 to 489 s each on 8 vCPUs (AMD EPYC).", "search for a reaction's path, with the learned potential OrbMol-v2 (11 atoms): 239 s on 16 vCPUs (AMD EPYC).", "ωB97X-D3(BJ) single points along a path, in PySCF, 2 runs (11 atoms): 785 to 811 s each on 16 vCPUs (AMD EPYC).", "ωB97X-D3(BJ) relaxation of a complex, its vibrations, and single points in four functionals, in PySCF, 2 runs (11 atoms): 1,882 to 1,894 s each on 16 vCPUs (AMD EPYC).", "CCSD(T) in a triple-zeta basis, and MP2 in that and a quadruple-zeta one, in PySCF, 4 runs (5 to 6 atoms): 345 to 641 s each on 8 vCPUs (AMD EPYC)."]}